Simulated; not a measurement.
{"series": "Single impacts of Cl at 5 eV on a monolayer of WS₂, along the normal", "what_changes": "the aim", "about": "These values are gathered from the members' own records, and the series may have further members that aren't given here. A pair of members is compared in the methods that have both. The methods disagree on it if two put it in opposite orders, each by more than any stated margin, and it's otherwise too close to tell if one is within that margin. Signs are counted likewise. A percentage is null where the mean size is within the margin. Agreement between methods doesn't show that they're right.", "quantities": [{"quantity": "the share of its energy that the projectile takes away, in %", "methods_and_checks": ["Each value is from one trajectory of a neutral atom into a slab at rest, by Born–Oppenheimer dynamics in VASP in the functional that is named. It hasn't been checked against measurements. The periodic cells are small, which can change what leaves and the damage. Such cells were tested against much larger ones with Ar, on a learned potential. Where either cell lost an atom off its top, both lost as many in about 70%. The counts of broken bonds differed by 28% of their mean. Bonds are judged by distance."], "members": [{"member": "a point 0.1 Å from the highest W atom", "note": "In r²SCAN: The Cl is reflected, and keeps 1.91 eV (38.2% of its energy). Nothing else leaves within 207 fs. No bond is left broken or new.", "r²SCAN": 38.2}, {"member": "point 1 of an evenly scattered sequence", "note": "In r²SCAN: The Cl is reflected, and keeps 1.33 eV (26.7% of its energy). Nothing else leaves within 420 fs. No bond is left broken or new.", "r²SCAN": 26.7, "PBEsol": 15.5, "RPBE": 26.7}]}, {"quantity": "the projectile's greatest depth beneath the host's highest atom, in Å", "methods_and_checks": ["Each value is from one trajectory of a neutral atom into a slab at rest, by Born–Oppenheimer dynamics in VASP in the functional that is named. It hasn't been checked against measurements."], "members": [{"member": "a point 0.1 Å from the highest W atom", "r²SCAN": -1.14}, {"member": "point 1 of an evenly scattered sequence", "r²SCAN": -1.33, "PBEsol": -1.31, "RPBE": -1.34}]}, {"quantity": "the greatest kinetic energy of any of the slab's atoms, in eV", "methods_and_checks": ["Each value is from one trajectory of a neutral atom into a slab at rest, by Born–Oppenheimer dynamics in VASP in the functional that is named. It hasn't been checked against measurements."], "members": [{"member": "a point 0.1 Å from the highest W atom", "r²SCAN": 0.7}, {"member": "point 1 of an evenly scattered sequence", "r²SCAN": 2.16, "PBEsol": 2.6, "RPBE": 2.07}]}, {"quantity": "the potential energy at the step with the greatest force on the projectile, in eV", "methods_and_checks": ["Single points in VASP on structures from one r²SCAN trajectory for each member, counted from the slab at rest and the projectile far away. All the methods share those structures, and what an impact leaves is partly chance, so their agreement doesn't make a jump between members a trend. No such energy has been checked against a measurement."], "members": [{"member": "a point 0.1 Å from the highest W atom", "r²SCAN": 3.57, "r²SCAN+rVV10": 3.39, "PBEsol": 2.66, "RPBE": 3.84}, {"member": "point 1 of an evenly scattered sequence", "r²SCAN": 2.41, "r²SCAN+rVV10": 2.24, "PBEsol": 1.82, "RPBE": 2.86}], "agreement": {"margin": 0.2, "all methods": {"on_each_member's_sign": {"agree": 2, "disagree": 0}, "on_each_pair's_order": {"agree": 1, "disagree": 0}}, "r²SCAN+rVV10 against r²SCAN": {"on_each_member's_sign": {"agree": 2, "disagree": 0}, "on_each_pair's_order": {"agree": 1, "disagree": 0}, "mean_difference": -0.175, "mean_absolute_difference_as_percent_of_the_mean_size": 5.9, "mean_absolute_difference_in_changes_between_members_as_percent_of_their_mean_size": 0.9}, "PBEsol against r²SCAN": {"on_each_member's_sign": {"agree": 2, "disagree": 0}, "on_each_pair's_order": {"agree": 1, "disagree": 0}, "mean_difference": -0.75, "mean_absolute_difference_as_percent_of_the_mean_size": 25.1, "mean_absolute_difference_in_changes_between_members_as_percent_of_their_mean_size": 27.6}, "RPBE against r²SCAN": {"on_each_member's_sign": {"agree": 2, "disagree": 0}, "on_each_pair's_order": {"agree": 1, "disagree": 0}, "mean_difference": 0.36, "mean_absolute_difference_as_percent_of_the_mean_size": 12.0, "mean_absolute_difference_in_changes_between_members_as_percent_of_their_mean_size": 15.5}}}]}